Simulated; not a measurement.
{"reaction": "Rh(MeCp)(chd) + H → Rh(cyclo[C(CH2)CHCHCHCH])(chd) + H2", "what": "Abstraction in the gas: H takes H from C.", "abbreviations": {"MeCp": "methylcyclopentadienyl, C6H7", "chd": "1,3-cyclohexadiene, C6H8"}, "about": "One reaction of two uncharged molecules in the gas. The first is a precursor for atomic layer or chemical vapour deposition, a fragment of one or the product of its earlier exchanges, and the other a co-reactant, etchant, by-product or radical that it may meet. Such reactions run where doses overlap, and are only analogues of those on a surface. The reaction was listed by rule, so the same pair may react faster in another way, and its molecules may never have been made. Each is taken as a monomer, though some, such as BH3 and many of Al's, dimerise. Formulas show which atoms are joined, and no multiple bonds.", "method": {"program": "PySCF 2.15.1, in Gaussian basis sets with density fitting. Elements beyond Kr have scalar-relativistic core potentials, and lighter ones no relativity.", "search": "The learned potential OrbMol-v2 searched each molecule's shapes, conformers and spins. It sought the path from random guesses with the bonds half made, and by drawing the free molecules together, and followed each saddle down on both sides. Isomers of one complex are taken to interconvert freely.", "structures": "The lowest few forms of each molecule and the lowest path's saddles were relaxed in ωB97X-D3(BJ), in def2-TZVP with def2-SVP on C and H. So were that path's intermediates, and the reactants' complex and the deepest one where the potential binds them by over 34 kJ/mol, in one whole spin. That functional also gave the harmonic vibrations (by finite differences), the dipoles, the Mayer bond orders and the Hirshfeld charges, whose free atoms are spherical, spin-restricted Hartree–Fock ones.", "energies": "Single points on those structures in def2-TZVPD, with no counterpoise correction. ωB97M-V is the main method, and each molecule has the spin that is lowest in it. Open shells are unrestricted, and so is a singlet saddle, pair's complex or molecule with a partly filled d shell, where ωB97X-D3(BJ) finds that lower. Those states were tested for stability only in that functional, from which the others start. The d⁰ molecules of Cr, Ru and Os were tested too, unless a doubt says otherwise, but are taken as open shells only where all four functionals prefer that by 8 kJ/mol or more, since exact exchange favours it. Other singlet molecules are restricted and untested. r²SCAN has no exact exchange, and usually puts barriers too low. Spin–orbit coupling is left out, but for the levels of free O, OH and halogen atoms, which are from separate first-order PBE0 runs in our DFT code.", "thermal_terms": "Ideal gases at 1 bar, of rigid rotors with unscaled harmonic vibrations, each in one conformer. The entropy of modes under about 100 cm⁻¹ is damped by Grimme's formula. All the methods share these terms.", "rates": "Transition-state theory from the free reactants over each saddle, with Eckart's tunnelling. That is in series with their meeting, as hard spheres 5 Å across, and with the products' parting, by detailed balance with such a meeting (or for a single product, with its falling apart at kT/h). They're forward rates, in the limit of high pressure, with any complex in a steady state. An error of 10 kJ/mol changes one eightfold at 300 °C. The shared entropies' error can be tenfold too, and isn't in the spread."}, "known_errors": ["Against measurements on small molecules, ωB97M-V missed three of our five marks. Its reaction enthalpies are off by 7 kJ/mol on average (8%) in 27 cases with no transition metal, which passed, and by 20 (24%) in 14 with one, which missed. Its 16 rates of abstraction are off threefold on average, which passed. Its 12 other rates are off twentyfold, and their changes between like cases by 106%, which missed. The worst are its only two of transition metals: Ti(NMe2)4 with NH3 is ten million times too slow, for no known reason, and Fe(CO)4 with H2, which changes spin, 20,000 times too fast. Its 20 activation energies are off by 7 kJ/mol (42%), which missed. In that order CCSD(T), which lacks that Ti case, is off by 6%, 16%, elevenfold, eightfold and 21%. Four more cases have no calculated rate. Nearly all the rates are of silanes and germanes, and none is of Mo, W, Ru, Rh or Ir, nor of an exchange between centres, a silylation, an addition to an oxo or a transfer of O.", "In 47 random cases with a rate, most of them small, a separate search from other random starts gave one over ten times higher in 1 (2%), by 300,000 times, and over ten times lower in 2.", "DFT refines only the potential's lowest saddle for a stage, unless that fails. "], "molecules": {"Rh(MeCp)(chd)": {"spin": "singlet", "reacting_bonds": ["C–H 1.10 Å, order 0.96"], "charges_e": ["Rh +0.33", "C -0.11"], "dipole_D": 0.48, "symmetry_number": 1}, "H": {"spin": "doublet", "dipole_D": 0.0, "symmetry_number": 1}, "Rh(cyclo[C(CH2)CHCHCHCH])(chd)": {"spin": "doublet", "charges_e": ["Rh +0.33"], "dipole_D": 0.51, "symmetry_number": 1}, "H2": {"spin": "singlet", "reacting_bonds": ["H–H 0.76 Å, order 1.00"], "dipole_D": 0.0, "symmetry_number": 2}}, "reaction_enthalpy_at_298_K_kJ_mol": {"ωB97M-V": -47.1, "PW6B95-D3(BJ)": -57.9, "PBE0-D3(BJ)": -47.7, "r²SCAN-D4": -68.9, "range": "21.8 kJ/mol, 39% of their mean size", "signs": "agree"}, "of_which_zero_point_kJ_mol": -10.0, "reaction_entropy_at_298_K_J_mol_K": 18.2, "ωB97M-V_reaction_free_energy_at_1_bar_kJ_mol": {"100 °C": -54.0, "200 °C": -56.0, "300 °C": -58.2, "400 °C": -60.5}, "paths": [{"whole_spin": "doublet", "tries": 224, "path": "The lowest found. A lower one may exist.", "stages": [{"saddle_between": "the reactants' complex and the products' complex, by descents on the potential, whose saddle is like this one", "imaginary_mode_cm-1": "1448i", "enthalpy_over_the_free_reactants_at_298_K_kJ_mol": {"ωB97M-V": 27.4, "PW6B95-D3(BJ)": 14.5, "PBE0-D3(BJ)": 12.1, "r²SCAN-D4": -4.8, "range": "32.2 kJ/mol, 219% of their mean size", "signs": "differ"}, "of_which_zero_point_kJ_mol": -6.6, "entropy_at_298_K_J_mol_K": -103.7, "parting": ["C–H 1.29 Å, order 0.57"], "forming": ["H–H 1.00 Å, order 0.41"], "charge_on_the_first_reactants_atoms_e": 0.03, "spin_on_them": 0.55, "structure_Å": "Rh 0.00 0.00 0.00; C 2.50 0.27 -2.26; H 2.63 -0.92 -1.78; H 3.47 0.72 -2.03; H 2.38 0.08 -3.33; C 1.35 0.94 -1.62; C -0.01 0.89 -2.05; H -0.38 0.38 -2.94; C -0.81 1.70 -1.16; H -1.87 1.89 -1.26; C 0.05 2.20 -0.15; H -0.24 2.86 0.67; C 1.38 1.71 -0.41; H 2.27 1.94 0.18; C 0.66 -1.56 1.21; H 1.72 -1.83 1.23; C -0.21 -2.06 0.20; H 0.15 -2.73 -0.59; C -1.51 -1.46 0.20; H -2.14 -1.66 -0.68; C -2.27 -1.26 1.50; H -3.10 -0.55 1.32; H -2.74 -2.21 1.81; C -1.33 -0.72 2.59; H -1.30 -1.39 3.47; H -1.68 0.26 2.96; C 0.08 -0.55 2.04; H 0.77 0.01 2.68; H 2.74 -1.85 -1.42"}], "lowest_complexes_found": [{"what": "the reactants' complex", "enthalpy_over_the_free_reactants_at_298_K_kJ_mol": {"ωB97M-V": -114.3, "PW6B95-D3(BJ)": -105.5, "PBE0-D3(BJ)": -105.9, "r²SCAN-D4": -118.9, "range": "13.4 kJ/mol, 12% of their mean size", "signs": "agree"}, "entropy_at_298_K_J_mol_K": -89.3, "parting": ["C–H 1.10 Å, order 0.96"], "forming": ["H–H 3.08 Å, order 0.00"], "other_bonds_between_the_two": ["Rh–H 1.56 Å, order 0.87"], "charge_on_the_first_reactants_atoms_e": 0.1, "spin_on_them": 0.98}]}], "rates": {"°C": [100, 200, 300, 400], "log10_rate_constant_cm3_per_molecule_and_s": {"ωB97M-V": [-15.1, -14.3, -13.8, -13.4], "PW6B95-D3(BJ)": [-13.3, -12.9, -12.6, -12.4], "PBE0-D3(BJ)": [-13.0, -12.7, -12.4, -12.2], "r²SCAN-D4": [-11.2, -11.2, -11.1, -11.1], "range": [3.9, 3.1, 2.7, 2.3]}, "ωB97M-V_log10_chance_per_collision": [-6.4, -5.7, -5.2, -4.9], "ωB97M-V_limited_at_300_°C_by": "a saddle", "ωB97M-V_tunnelling_factor_at_the_highest_saddle": [4.2, 2.4, 1.8, 1.5]}, "run_times": ["search over shapes, conformers and spins, with the learned potential OrbMol-v2, 2 runs (27 to 28 atoms): 133 to 198 s each on 16 vCPUs (AMD EPYC).", "ωB97X-D3(BJ) relaxations and vibrations, and single points in four functionals, in PySCF, 2 runs (27 to 28 atoms): 5,480 to 8,157 s each on 8 vCPUs (AMD EPYC, Intel Xeon).", "ωB97X-D3(BJ) relaxations and vibrations, and single points in four functionals, in PySCF, 2 runs (1 to 2 atoms): 3 to 8 s each on 4 vCPUs (AMD EPYC).", "search over shapes, conformers and spins, with the learned potential OrbMol-v2 (2 atoms): 12 s on 4 vCPUs (Intel Xeon).", "search for a reaction's path, with the learned potential OrbMol-v2, 2 runs (29 atoms): 1,232 s each on 16 vCPUs (AMD EPYC).", "ωB97X-D3(BJ) saddle search and vibrations, and single points in four functionals, in PySCF (29 atoms): 4,656 s on 8 vCPUs (AMD EPYC).", "ωB97X-D3(BJ) relaxation of a complex, its vibrations, and single points in four functionals, in PySCF (29 atoms): 7,316 s on 8 vCPUs (AMD EPYC)."]}